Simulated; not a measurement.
{"reaction": "WO2Cl2 + SiH(CH3)3 → WH(O)2Cl + SiCl(CH3)3", "what": "Exchange of ligands in the gas: Cl on W changes places with H on the Si of SiH(CH3)3.", "about": "One reaction of two uncharged molecules in the gas. The first is a precursor for atomic layer or chemical vapour deposition, a fragment of one or the product of its earlier exchanges, and the other a co-reactant, etchant, by-product or radical that it may meet. Such reactions run where doses overlap, and are only analogues of those on a surface. The reaction was listed by rule, so the same pair may react faster in another way, and its molecules may never have been made. Each is taken as a monomer, though some, such as BH3 and many of Al's, dimerise. Formulas show which atoms are joined, and no multiple bonds.", "method": {"program": "PySCF 2.15.1, in Gaussian basis sets with density fitting. Elements beyond Kr have scalar-relativistic core potentials, and lighter ones no relativity.", "search": "The learned potential OrbMol-v2 searched each molecule's shapes, conformers and spins. It sought the path from random guesses with the bonds half made, and by drawing the free molecules together, and followed each saddle down on both sides. Isomers of one complex are taken to interconvert freely.", "structures": "The lowest few forms of each molecule and the lowest path's saddles were relaxed in ωB97X-D3(BJ), in def2-TZVP with def2-SVP on C and H. So were that path's intermediates, and the reactants' complex and the deepest one where the potential binds them by over 34 kJ/mol, in one whole spin. That functional also gave the harmonic vibrations (by finite differences), the dipoles, the Mayer bond orders and the Hirshfeld charges, whose free atoms are spherical, spin-restricted Hartree–Fock ones.", "energies": "Single points on those structures in def2-TZVPD, with no counterpoise correction. ωB97M-V is the main method, and each molecule has the spin that is lowest in it. Open shells are unrestricted, and so is a singlet saddle, pair's complex or molecule with a partly filled d shell, where ωB97X-D3(BJ) finds that lower. Those states were tested for stability only in that functional, from which the others start. The d⁰ molecules of Cr, Ru and Os were tested too, unless a doubt says otherwise, but are taken as open shells only where all four functionals prefer that by 8 kJ/mol or more, since exact exchange favours it. Other singlet molecules are restricted and untested. r²SCAN has no exact exchange, and usually puts barriers too low. Spin–orbit coupling is left out, but for the levels of free O, OH and halogen atoms, which are from separate first-order PBE0 runs in our DFT code.", "CCSD(T)": "On restricted Hartree–Fock orbitals with a frozen core, in def2-TZVPP, plus MP2's change on going to def2-QZVPP. It isn't extrapolated to a complete basis. Transition metals' outer s and p shells, and the d shells of Ga to Br and In to I, are correlated in these valence bases with no counterpoise correction, which overbinds their saddles and complexes (by up to 26 kJ/mol, or 39%, in a few tests in MP2).", "thermal_terms": "Ideal gases at 1 bar, of rigid rotors with unscaled harmonic vibrations, each in one conformer. The entropy of modes under about 100 cm⁻¹ is damped by Grimme's formula. All the methods share these terms.", "rates": "Transition-state theory from the free reactants over each saddle, with Eckart's tunnelling. That is in series with their meeting, as hard spheres 5 Å across, and with the products' parting, by detailed balance with such a meeting (or for a single product, with its falling apart at kT/h). They're forward rates, in the limit of high pressure, with any complex in a steady state. An error of 10 kJ/mol changes one eightfold at 300 °C. The shared entropies' error can be tenfold too, and isn't in the spread."}, "known_errors": ["Against measurements on small molecules, ωB97M-V missed three of our five marks. Its reaction enthalpies are off by 7 kJ/mol on average (8%) in 27 cases with no transition metal, which passed, and by 20 (24%) in 14 with one, which missed. Its 16 rates of abstraction are off threefold on average, which passed. Its 12 other rates are off twentyfold, and their changes between like cases by 106%, which missed. The worst are its only two of transition metals: Ti(NMe2)4 with NH3 is ten million times too slow, for no known reason, and Fe(CO)4 with H2, which changes spin, 20,000 times too fast. Its 20 activation energies are off by 7 kJ/mol (42%), which missed. In that order CCSD(T), which lacks that Ti case, is off by 6%, 16%, elevenfold, eightfold and 21%. Four more cases have no calculated rate. Nearly all the rates are of silanes and germanes, and none is of Mo, W, Ru, Rh or Ir, nor of an exchange between centres, a silylation, an addition to an oxo or a transfer of O.", "In 47 random cases with a rate, most of them small, a separate search from other random starts gave one over ten times higher in 1 (2%), by 300,000 times, and over ten times lower in 2.", "DFT refines only the potential's lowest saddle for a stage, unless that fails. "], "molecules": {"WO2Cl2": {"spin": "singlet", "reacting_bonds": ["W–Cl 2.25 Å, order 1.09"], "charges_e": ["W +0.78"], "dipole_D": 1.84, "symmetry_number": 2}, "SiH(CH3)3": {"spin": "singlet", "reacting_bonds": ["Si–H 1.49 Å, order 0.94"], "charges_e": ["Si +0.36"], "dipole_D": 0.64, "symmetry_number": 3}, "WH(O)2Cl": {"spin": "singlet", "reacting_bonds": ["W–H 1.72 Å, order 0.97"], "charges_e": ["W +0.77"], "dipole_D": 2.14, "symmetry_number": 1}, "SiCl(CH3)3": {"spin": "singlet", "reacting_bonds": ["Si–Cl 2.08 Å, order 1.09"], "charges_e": ["Si +0.39"], "dipole_D": 2.32, "symmetry_number": 3}}, "reaction_enthalpy_at_298_K_kJ_mol": {"ωB97M-V": 6.5, "PW6B95-D3(BJ)": 16.6, "PBE0-D3(BJ)": 15.5, "r²SCAN-D4": 22.0, "CCSD(T)": 14.2, "range": "15.5 kJ/mol, 104% of their mean size", "signs": "agree"}, "of_which_zero_point_kJ_mol": -1.4, "reaction_entropy_at_298_K_J_mol_K": 8.0, "ωB97M-V_reaction_free_energy_at_1_bar_kJ_mol": {"100 °C": 3.4, "200 °C": 2.5, "300 °C": 1.5, "400 °C": 0.5}, "paths": [{"whole_spin": "singlet", "tries": 128, "path": "The lowest found. A lower one may exist.", "stages": [{"saddle_between": "the reactants' complex and the products' complex, by descents on the potential, whose saddle is like this one", "imaginary_mode_cm-1": "167i", "enthalpy_over_the_free_reactants_at_298_K_kJ_mol": {"ωB97M-V": 70.8, "PW6B95-D3(BJ)": 68.2, "PBE0-D3(BJ)": 64.5, "r²SCAN-D4": 72.0, "CCSD(T)": 72.7, "range": "8.2 kJ/mol, 12% of their mean size", "signs": "agree"}, "of_which_zero_point_kJ_mol": 4.3, "entropy_at_298_K_J_mol_K": -172.0, "parting": ["W–Cl 2.46 Å, order 0.61", "Si–H 1.75 Å, order 0.37"], "forming": ["W–H 1.77 Å, order 0.52", "Si–Cl 2.49 Å, order 0.49"], "other_bonds_between_the_two": ["W–Si 3.23 Å, order 0.15"], "charge_on_the_first_reactants_atoms_e": -0.2, "structure_Å": "W 0.00 0.00 0.00; Cl -2.43 -0.09 -0.40; Cl -0.22 2.18 -0.70; O 0.69 0.11 1.54; O 1.13 -0.69 -1.06; C -3.86 -2.69 -0.08; H -4.27 -2.26 0.85; H -4.35 -2.20 -0.93; H -4.11 -3.76 -0.09; Si -2.00 -2.53 -0.14; H -0.64 -1.60 0.43; C -1.38 -3.63 1.23; H -1.59 -3.19 2.22; H -1.89 -4.61 1.18; H -0.29 -3.79 1.16; C -1.32 -2.92 -1.82; H -1.65 -2.19 -2.57; H -0.22 -2.94 -1.82; H -1.69 -3.91 -2.11"}], "lowest_complexes_found": [{"what": "the products' complex", "enthalpy_over_the_free_reactants_at_298_K_kJ_mol": {"ωB97M-V": -20.4, "PW6B95-D3(BJ)": -13.5, "PBE0-D3(BJ)": -13.6, "r²SCAN-D4": -4.8, "range": "15.6 kJ/mol, 119% of their mean size", "signs": "agree"}, "entropy_at_298_K_J_mol_K": -151.9, "parting": ["W–Cl 2.83 Å, order 0.26", "Si–H 3.71 Å, order 0.00"], "forming": ["W–H 1.72 Å, order 0.97", "Si–Cl 2.13 Å, order 0.88"], "charge_on_the_first_reactants_atoms_e": -0.17}]}], "rates": {"°C": [100, 200, 300, 400], "log10_rate_constant_cm3_per_molecule_and_s": {"ωB97M-V": [-25.4, -23.2, -21.8, -20.7], "PW6B95-D3(BJ)": [-25.0, -22.9, -21.5, -20.5], "PBE0-D3(BJ)": [-24.5, -22.5, -21.2, -20.2], "r²SCAN-D4": [-25.6, -23.3, -21.9, -20.8], "CCSD(T)": [-25.7, -23.4, -21.9, -20.9], "range": [1.2, 0.9, 0.7, 0.7]}, "ωB97M-V_log10_chance_per_collision": [-15.9, -13.7, -12.3, -11.3], "ωB97M-V_limited_at_300_°C_by": "a saddle", "ωB97M-V_tunnelling_factor_at_the_highest_saddle": [1.0, 1.0, 1.0, 1.0]}, "run_times": ["search over shapes, conformers and spins, with the learned potential OrbMol-v2, 4 runs (5 to 14 atoms): 15 to 29 s each on 4 vCPUs (AMD EPYC, Intel Xeon).", "ωB97X-D3(BJ) relaxations and vibrations, and single points in four functionals, in PySCF, 3 runs (5 to 14 atoms): 89 to 279 s each on 8 vCPUs (AMD EPYC, Intel Xeon).", "ωB97X-D3(BJ) relaxations and vibrations, and single points in four functionals, in PySCF (14 atoms): 213 s on 4 vCPUs (AMD EPYC).", "search for a reaction's path, with the learned potential OrbMol-v2, 2 runs (19 atoms): 393 to 501 s each on 16 vCPUs (AMD EPYC, Intel Xeon).", "ωB97X-D3(BJ) saddle search and vibrations, and single points in four functionals, in PySCF (19 atoms): 790 s on 16 vCPUs (AMD EPYC).", "ωB97X-D3(BJ) relaxation of a complex, its vibrations, and single points in four functionals, in PySCF (19 atoms): 1,375 s on 16 vCPUs (AMD EPYC).", "CCSD(T) in a triple-zeta basis, and MP2 in that and a quadruple-zeta one, in PySCF (19 atoms): 8,004 s on 32 vCPUs (AMD EPYC).", "CCSD(T) in a triple-zeta basis, and MP2 in that and a quadruple-zeta one, in PySCF, 3 runs (5 to 14 atoms): 80 to 525 s each on 8 vCPUs (AMD EPYC, Intel Xeon).", "CCSD(T) in a triple-zeta basis, and MP2 in that and a quadruple-zeta one, in PySCF (14 atoms): 504 s on 16 vCPUs (AMD EPYC)."]}